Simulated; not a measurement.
{"property": "how strain changes a point defect's energies", "host": "bixbyite In2O3", "formula": "In2O3", "defect": "Tc on a site of In", "symbol": "Tc_In", "method": "Plane-wave PAW DFT, in a supercell of 160 sites with one k-point away from Γ, Gaussian smearing of 0.01 eV and no symmetry, at 0 K and without vibrations, dispersion or spin–orbit coupling. Each charge starts from its own lowest site, structure and spin, which a search of many sites, rebonded shapes and random moves had found in r²SCAN and HSE06, without strain. HSE06 relaxed the atoms to 0.005 eV/Å without strain, and to 0.01 at each strain of the series. DD-r²SCAN and r²SCAN each moved the atoms again, without strain. Each method has its own lattice and elastic constants, and its cutoff's middle is 510 eV in HSE06, 570 eV in DD-r²SCAN and 570 eV in r²SCAN. DD-r²SCAN is a dielectric-dependent global hybrid on r²SCAN, whose 23.2% of exact exchange is the inverse of r²SCAN's optical permittivity. Each relaxed cell was searched for lower electronic states, with an open shell's net spin held. A strained one starts from the unstrained structure and magnetic order, so another form may come lower under strain. Dipoles come from the stress less the perfect supercell's, averaged over the defect's own symmetry. Charged formation energies have Kumagai and Oba's correction, with r²SCAN's static permittivity and its slope in the strain. Their dipoles take the band edge's own slope, in place of the program's estimated offset.", "known_error": "Against measurements, and as a share of their mean size, HSE06 missed the volumes of 12 dopants in Si, Ge, GaAs and diamond by 20% on average, the pressure shifts of 16 levels in Si, Ge, GaAs and InP by 19%, and the traceless dipoles of 6 defects in Si and diamond by 26%, with every clear sign right. Most of those levels' shifts are largely the band's own. No other host was checked, and so no oxide or nitride.", "definitions": "Strain and stress are positive in tension. The conventional cell's a lies along x and its b in the plane of x and y, and tensors are listed as xx, yy, zz, yz, xz and xy. The elastic dipole is minus the formation energy's slope in the strain, with the atoms' chemical potentials fixed. The relaxation volume is that energy's slope in the pressure, where 1 Å³ is 6.24 meV/GPa. It's the crystal's change of volume at a fixed number of sites. An atom's listed neighbours are only its nearest, and may leave out bonds that are over about a tenth longer. A charged defect's values depend on where its electrons go, and have the Fermi level tied to the valence band's top unless they name the conduction band. Where a strain splits either edge, dipoles and slopes take its mean, while the series takes the highest valence state and the lowest conduction one. Under biaxial strain the crystal is a film on the named plane with a free face, and under uniaxial stress a bar along the named direction with free sides, both by linear elasticity. Slopes are for the printed orientation under each equivalent plane or direction. The series takes at each sign the one that lowers the energy most, as if the defect could turn. Each charge is oriented and turned by itself, so the difference of two charges' printed slopes needn't be a level's. The values hold only for the printed form and its copies under the host's symmetry. Any form on an unlike site or along an unlike bond wasn't strained, though it can lie close in energy and have slopes of the other sign.", "notes": ["All the methods share a supercell and k-point that needn't have the host's symmetry. Where an unpaired electron has nearly equal orbitals to choose from, that can pick one or turn the dipole.", "In HSE06 the correction for the charge's images gives +3 Å³ of the relaxation volume of the charge +3, which is less sure for that."], "host_crystal": {"space_group": "Ia-3", "a_b_c_Å": {"HSE06": [10.139, 10.139, 10.139], "DD-r²SCAN": [10.079, 10.079, 10.079], "r²SCAN": [10.157, 10.157, 10.157]}, "volume_per_atom_Å3": {"HSE06": 13.03, "DD-r²SCAN": 12.8, "r²SCAN": 13.1}, "bulk_modulus_GPa": {"HSE06": 171, "DD-r²SCAN": 186, "r²SCAN": 169}, "elastic_constants_in_HSE06_GPa": {"C11": 260, "C12": 127, "C44": 67}, "band_gap_eV": {"HSE06": 2.64, "DD-r²SCAN": 3.67, "r²SCAN": 1.67}, "gap_under_pressure_meV_per_GPa": {"HSE06": 37.1, "DD-r²SCAN": 35.6, "r²SCAN": 33.7}, "dipole_to_add_per_unit_charge_for_the_conduction_band_in_HSE06_eV": [6.3, 6.3, 6.3, 0.0, 0.0, 0.0]}, "states": [{"charge": 3, "net_spin_μB": 1, "structure_in_HSE06": {"point_group_within_0.04_Å": "2", "in_words": "One Tc has 4 O at 1.78 to 1.85 Å and 2 O at 2.18 Å, and lies on a site of In, which in the perfect crystal has 6 neighbours at a mean 2.19 Å. The host's other largest moves are O by 0.49 Å and O by 0.49 Å. The largest moments, in μB, are 0.76 on Tc.", "nearest_atoms_Å": ["Tc 0.00 0.00 0.00", "O -1.12 0.55 1.28", "O 1.12 0.55 -1.28", "O -0.88 -1.30 -0.98", "O 0.88 -1.30 0.98", "O -1.34 1.29 -1.14", "O 1.34 1.28 1.14"]}, "Bader_charges_and_volumes_in_HSE06": "Tc +2.60 e and 9.4 Å³; the perfect host's In +1.97 e and 12.1 Å³; the perfect host's O -1.32 e and 13.6 Å³", "elastic_dipole_eV": {"HSE06": [2.0, 0.2, 1.8, 0.0, 0.6, 0.0], "DD-r²SCAN": [1.6, -0.3, 1.6, 0.0, 0.7, 0.0], "r²SCAN": [1.9, 0.3, 2.0, 0.0, 0.7, 0.0]}, "relaxation_volume_Å3": {"HSE06": 1.2, "DD-r²SCAN": 0.9, "r²SCAN": 1.3}, "relaxation_volume_with_the_Fermi_level_at_the_conduction_band_Å3": {"HSE06": 19.1, "DD-r²SCAN": 17.9, "r²SCAN": 17.5}, "slopes_of_the_formation_energy": {"meV_per_%_of_biaxial_strain": {"(0 0 1)": {"HSE06": -5, "DD-r²SCAN": 3, "r²SCAN": -3}, "(0 1 0)": {"HSE06": -36, "DD-r²SCAN": -35, "r²SCAN": -35}, "(1 0 0)": {"HSE06": 0, "DD-r²SCAN": 3, "r²SCAN": -4}}, "meV_per_%_of_strain_under_uniaxial_stress": {"[1 1 0], [1 -1 0]": {"HSE06": -2, "DD-r²SCAN": 1, "r²SCAN": -1}, "[1 0 -1]": {"HSE06": -3, "DD-r²SCAN": -3, "r²SCAN": -2}, "[1 0 1]": {"HSE06": -21, "DD-r²SCAN": -21, "r²SCAN": -22}, "[0 1 -1], [0 1 1]": {"HSE06": 0, "DD-r²SCAN": 1, "r²SCAN": -1}}}}, {"charge": 2, "net_spin_μB": 2, "structure_in_HSE06": {"point_group_within_0.04_Å": "2", "in_words": "One Tc has 4 O at 1.90 to 1.91 Å and 2 O at 2.13 Å, and lies on a site of In, which in the perfect crystal has 6 neighbours at a mean 2.19 Å. The host's other largest moves are O by 0.32 Å and O by 0.32 Å. The largest moments, in μB, are 1.54 on Tc.", "nearest_atoms_Å": ["Tc 0.00 0.00 0.00", "O -1.16 0.64 1.36", "O 1.16 0.64 -1.36", "O -0.88 -1.38 -1.00", "O 0.88 -1.38 1.00", "O -1.34 1.21 -1.13", "O 1.33 1.21 1.13"]}, "Bader_charges_and_volumes_in_HSE06": "Tc +2.40 e and 10.3 Å³", "elastic_dipole_eV": {"HSE06": [-3.7, -4.5, -4.2, 0.0, 0.1, 0.0], "DD-r²SCAN": [-3.9, -4.7, -4.2, 0.0, 0.1, 0.0], "r²SCAN": [-3.2, -4.0, -3.4, 0.0, 0.2, 0.0]}, "relaxation_volume_Å3": {"HSE06": -3.9, "DD-r²SCAN": -3.7, "r²SCAN": -3.3}, "relaxation_volume_with_the_Fermi_level_at_the_conduction_band_Å3": {"HSE06": 8.0, "DD-r²SCAN": 7.7, "r²SCAN": 7.5}, "slopes_of_the_formation_energy": {"meV_per_%_of_biaxial_strain": {"(0 0 1)": {"HSE06": 41, "DD-r²SCAN": 44, "r²SCAN": 38}, "(0 1 0)": {"HSE06": 35, "DD-r²SCAN": 34, "r²SCAN": 27}, "(1 0 0)": {"HSE06": 50, "DD-r²SCAN": 50, "r²SCAN": 41}}, "meV_per_%_of_strain_under_uniaxial_stress": {"[1 1 0], [1 -1 0]": {"HSE06": 14, "DD-r²SCAN": 15, "r²SCAN": 13}, "[1 0 -1]": {"HSE06": 12, "DD-r²SCAN": 13, "r²SCAN": 11}, "[1 0 1]": {"HSE06": 11, "DD-r²SCAN": 10, "r²SCAN": 7}, "[0 1 -1], [0 1 1]": {"HSE06": 17, "DD-r²SCAN": 17, "r²SCAN": 14}}}}, {"charge": 1, "net_spin_μB": 3, "structure_in_HSE06": {"point_group_within_0.04_Å": "-3", "in_words": "One Tc has 6 O at 2.03 to 2.04 Å, and lies on a site of In, which in the perfect crystal has 6 neighbours at a mean 2.18 Å. The largest moments, in μB, are 2.45 on Tc.", "nearest_atoms_Å": ["Tc 0.00 0.00 0.00", "O -1.28 -1.33 -0.87", "O 0.87 -1.28 1.33", "O -0.86 1.28 -1.33", "O -1.33 0.87 1.28", "O 1.28 1.33 0.86", "O 1.33 -0.86 -1.28"]}, "Bader_charges_and_volumes_in_HSE06": "Tc +2.20 e and 11.1 Å³", "elastic_dipole_eV": {"HSE06": [-5.3, -5.3, -5.3, -0.5, -0.5, 0.5], "DD-r²SCAN": [-5.3, -5.3, -5.3, -0.4, -0.4, 0.4], "r²SCAN": [-4.7, -4.7, -4.7, -0.3, -0.3, 0.3]}, "relaxation_volume_Å3": {"HSE06": -5.0, "DD-r²SCAN": -4.6, "r²SCAN": -4.5}, "relaxation_volume_with_the_Fermi_level_at_the_conduction_band_Å3": {"HSE06": 0.9, "DD-r²SCAN": 1.1, "r²SCAN": 0.9}, "slopes_of_the_formation_energy": {"meV_per_%_of_biaxial_strain": {"(0 0 1), (0 1 0), (1 0 0)": {"HSE06": 55, "DD-r²SCAN": 52, "r²SCAN": 48}}, "meV_per_%_of_strain_under_uniaxial_stress": {"[1 1 0], [1 0 -1], [0 1 -1]": {"HSE06": 12, "DD-r²SCAN": 13, "r²SCAN": 12}, "[1 -1 0], [1 0 1], [0 1 1]": {"HSE06": 25, "DD-r²SCAN": 23, "r²SCAN": 21}}}}], "levels": [{"transition": "(+3/+2)", "above_the_valence_band_eV": {"HSE06": 0.77, "DD-r²SCAN": 0.93, "r²SCAN": 0.26}, "growth_of_its_distance_from_the_valence_band_meV_per_GPa": {"HSE06": -32, "DD-r²SCAN": -28, "r²SCAN": -29}, "growth_of_its_distance_from_the_conduction_band_meV_per_GPa": {"HSE06": 69, "DD-r²SCAN": 64, "r²SCAN": 63}}, {"transition": "(+2/+1)", "notes": ["These charges' lowest forms are different centres, on unlike sites. So this level and its shifts hold only if the defect can move from one to the other."], "above_the_valence_band_eV": {"HSE06": 1.25, "DD-r²SCAN": 1.48, "r²SCAN": 0.74}, "growth_of_its_distance_from_the_valence_band_meV_per_GPa": {"HSE06": -7, "DD-r²SCAN": -5, "r²SCAN": -7}, "growth_of_its_distance_from_the_conduction_band_meV_per_GPa": {"HSE06": 44, "DD-r²SCAN": 41, "r²SCAN": 41}}], "agreement_of_the_methods": "Each of the defect's volumes and slopes has 3 methods. Of the 22 that aren't close to zero, they agree on every sign, and their range is a median 13% of the largest size. They agree on the order of the charges' volumes.", "series_in_HSE06": {"hydrostatic_pressure": {"volume_change_%": [-1.5, 0.0, 1.5], "pressure_GPa": [2.66, 0.0, -2.47], "band_gap_eV": [2.734, 2.637, 2.543], "charge_+3": {"change_in_formation_energy_meV": [19, 0, -26], "the_same_at_the_conduction_band_meV": [309, 0, -309], "mean_distance_from_Tc_to_its_4_nearest_O_Å": [1.814, 1.815, 1.816]}, "charge_+2": {"change_in_formation_energy_meV": [-62, 0, 58], "the_same_at_the_conduction_band_meV": [131, 0, -131], "mean_distance_from_Tc_to_its_4_nearest_O_Å": [1.902, 1.906, 1.909]}, "charge_+1": {"change_in_formation_energy_meV": [-81, 0, 78], "the_same_at_the_conduction_band_meV": [16, 0, -16], "mean_distance_from_Tc_to_its_6_nearest_O_Å": [2.028, 2.035, 2.041]}, "(+3/+2)_above_the_valence_band_eV": [0.692, 0.773, 0.856], "(+2/+1)_between_different_centres_above_the_valence_band_eV": [1.227, 1.247, 1.267]}, "biaxial_strain_on_(0 0 1)_unless_another_is_named": {"strain_%": [-2.0, -1.0, 0.0, 1.0, 2.0], "stress_GPa": [-5.54, -2.7, 0.0, 2.56, 4.99], "volume_change_per_unit_strain": 1.02, "band_gap_eV": [2.72, 2.685, 2.637, 2.558, 2.467], "rise_of_the_valence_top_beyond_its_mean_slope_meV": [38, 15, 0, 13, 33], "charge_+3": {"plane": ["(1 0 0)", "(1 0 0)", null, "(0 1 0)", "(0 1 0)"], "change_in_formation_energy_meV": [84, 39, 0, -9, -14], "the_same_at_the_conduction_band_meV": [331, 181, 0, -248, -525], "mean_distance_from_Tc_to_its_4_nearest_O_Å": [1.812, 1.814, 1.815, 1.815, 1.813]}, "charge_+2": {"plane": ["(1 0 0)", "(1 0 0)", null, "(0 1 0)", "(0 1 0)"], "change_in_formation_energy_meV": [-36, -22, 0, 54, 114], "the_same_at_the_conduction_band_meV": [129, 73, 0, -105, -226], "mean_distance_from_Tc_to_its_4_nearest_O_Å": [1.898, 1.902, 1.906, 1.906, 1.906]}, "charge_+1": {"change_in_formation_energy_meV": [-74, -40, 0, 66, 138], "the_same_at_the_conduction_band_meV": [8, 8, 0, -13, -32], "mean_distance_from_Tc_to_its_6_nearest_O_Å": [2.025, 2.03, 2.035, 2.039, 2.044]}, "(+3/+2)_above_the_valence_band_eV": [0.653, 0.712, 0.773, 0.836, 0.901], "(+2/+1)_between_different_centres_above_the_valence_band_eV": [1.209, 1.229, 1.247, 1.259, 1.27]}, "uniaxial_stress_along_[1 1 0]_unless_another_is_named": {"strain_%": [-1.0, 0.0, 1.0], "stress_GPa": [-1.81, 0.0, 1.74], "volume_change_per_unit_strain": 0.35, "band_gap_eV": [2.654, 2.637, 2.612], "rise_of_the_valence_top_beyond_its_mean_slope_meV": [5, 0, 3], "charge_+3": {"direction": ["[0 1 -1]", null, "[1 0 1]"], "change_in_formation_energy_meV": [14, 0, -15], "the_same_at_the_conduction_band_meV": [64, 0, -91], "mean_distance_from_Tc_to_its_4_nearest_O_Å": [1.815, 1.815, 1.813]}, "charge_+2": {"direction": ["[0 1 -1]", null, "[1 0 1]"], "change_in_formation_energy_meV": [-7, 0, 16], "the_same_at_the_conduction_band_meV": [26, 0, -35], "mean_distance_from_Tc_to_its_4_nearest_O_Å": [1.904, 1.906, 1.904]}, "charge_+1": {"direction": ["[1 -1 0]", null, "[1 1 0]"], "change_in_formation_energy_meV": [-19, 0, 14], "the_same_at_the_conduction_band_meV": [-3, 0, -11], "mean_distance_from_Tc_to_its_6_nearest_O_Å": [2.033, 2.035, 2.036]}, "(+3/+2)_above_the_valence_band_eV": [0.752, 0.773, 0.803], "(+2/+1)_between_different_centres_above_the_valence_band_eV": [1.234, 1.247, 1.245]}}, "run_times": ["HSE06 relaxation and search for lower states of the perfect supercell, in the DFT code (160 atoms): 33 s on one H200.", "HSE06 relaxation and search for lower states, in the DFT code, 3 runs (160 atoms): 40 to 49 s each on one H100.", "HSE06 relaxations and searches for lower states under strain of the perfect supercell, in the DFT code (160 atoms): 53 s on one H100.", "HSE06 relaxations and searches for lower states under strain of the perfect supercell, in the DFT code, 7 runs (160 atoms): 51 to 116 s each on one H200.", "HSE06 relaxations and searches for lower states under strain, in the DFT code, 3 runs (160 atoms): 269 to 291 s each on one H100.", "DD-r²SCAN relaxation and search for lower states of the perfect supercell, in the DFT code (160 atoms): 50 s on one H100.", "DD-r²SCAN relaxation and search for lower states, in the DFT code, 3 runs (160 atoms): 48 to 63 s each on one H100.", "r²SCAN relaxation and search for lower states of the perfect supercell, in the DFT code (160 atoms): 91 s on 16 vCPUs (AMD EPYC).", "r²SCAN relaxation and search for lower states, in the DFT code, 3 runs (160 atoms): 204 to 408 s each on 16 vCPUs (AMD EPYC, Intel Xeon)."]}